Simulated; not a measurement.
{"step": "CHCC* → CH* + C2*", "face": "RhAl(110)", "method": "r²SCAN+rVV10 single points in two plane-wave PAW programs, our DFT code and VASP 6.6.1 (at 600 eV, mostly on its GW or hard potentials, with real-space projectors and from a rough start in RPBE), on a saddle and the minima on its two sides, as rev-vdW-DF2 made them from a learned potential's path. They share the slab of 64 atoms, the k-mesh and the smearing. Both values are without spin, so that they can be compared. rev-vdW-DF2 found no moment at the saddle, though r²SCAN may have a lower, magnetic state. The minima needn't be the lowest states of the reactants and products, and a star marks what is adsorbed. This tests the programs, and says nothing of the functional's own error.", "bonded": {"before": "C to 2 Al and 1 Rh; C to 1 Al and 1 Rh; C to 2 Rh", "top": "C to 2 Al and 1 Rh (×2); C to 1 Al and 2 Rh", "after": "C to 2 Al and 1 Rh (×2); C to 1 Al and 2 Rh"}, "top_above_the_minimum_before_it_eV": {"our DFT code": 1.182, "VASP": 1.184, "difference": "0.002 eV, 0.2% of their mean size"}, "top_above_the_minimum_after_it_eV": {"our DFT code": 0.614, "VASP": 0.623, "difference": "0.009 eV, 1.5% of their mean size"}, "run_times": ["r²SCAN+rVV10 single point on a slab in our DFT code, with a search for lower electronic states, 3 runs (68 atoms): 97 to 125 s each on 16 vCPUs (AMD EPYC, Intel Xeon)."]}